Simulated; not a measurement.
{"formula": "Hf3Rh4Cu", "space_group": "Pmmm", "property": "Bader charges", "method": {"name": "r²SCAN, with Bader's analysis of the density", "program": "our DFT code", "known_error": "In our tests on over 100 crystals, our DFT code's and VASP's mean charges of an element differed by 0.01 e in the median, and by about 0.3 e at most, in perchlorates, where our DFT code's match a calculation with all the electrons."}, "notes": ["Sites are numbered by element in the order of the structure's list, and are given only where an element's atoms differ by 0.05 e or more.", "A Bader charge is not an oxidation state: in a salt it's usually smaller, and in an alloy it also counts how the atoms share the space.", "Our own script averages the atoms' charges, and gives any maximum of the density on a bond between two like atoms of a non-metal or metalloid to those atoms.", "Electrons between the atoms, as in an electride, count as an atom's unless the density has a maximum there.", "The values leave out spin–orbit coupling."], "values": {"mean_charges_e": {"Hf": 1.69, "Rh": -1.24, "Cu": -0.11}, "charges_of_unlike_sites_e": {"Rh1": -1.48, "Rh2": -1.0, "Rh3": -1.25}, "mean_basin_volumes_Å3": {"Hf": 12.6, "Rh": 19.3, "Cu": 12.6}}, "structure": {"cell": {"a": 3.51, "b": 4.232, "c": 8.595}, "sites": [["Hf", "1a", 0, 0, 0], ["Hf", "2r", 0, 0.5, 0.2747], ["Rh", "1f", 0.5, 0.5, 0], ["Rh", "1h", 0.5, 0.5, 0.5], ["Rh", "2s", 0.5, 0, 0.2539], ["Cu", "1c", 0, 0, 0.5]], "relaxed_in": "r²SCAN", "starting_structure": "a guess, made by putting other elements into another crystal's structure, and relaxing or resizing it with learned potentials"}, "ground_state": {"method": "r²SCAN", "program": "our DFT code", "energy_above_hull_meV_per_atom": 0, "magnetic_order": "none"}, "run_times": {"this_property": ["Our DFT code, r²SCAN single point with Bader charges (8 atoms, 640 k-points): 43 s on 4 vCPUs (AMD EPYC)."]}}